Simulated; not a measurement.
{"property": "local vibrational modes of a defect", "host": "α-Al₂O₃", "formula": "Al2O3", "defect": "Ga on a site of Al paired with an interstitial H", "symbol": "Ga_Al–H_i", "charge": "+1", "space_group_of_the_host": "R-3c", "series": ["Local modes of an interstitial H paired with another defect, in α-Al₂O₃", "Local modes of Ga_Al–H_i in α-Al₂O₃, by charge", "Local modes of Ga_Al–H_i(+1) across hosts"], "method": "Every value is calculated by DFT, and not measured, in the plane-wave PAW program VASP 6.6.1, and is in the meta-GGA r²SCAN unless it's under another method's name. The cell has 80 sites, on the lattice of r²SCAN in our DFT code, with one mean-value k-point, a cutoff of 500 eV and the PAW files Al, Ga_d_GW, H_GW and O_GW_new. Its charge has a uniform background, and its forces no correction for that. Each run began with a rough one in PBEsol, from neutral atoms, whose mismatch in charge can set off a BRMIX warning there. The form and spin that it starts from were the lowest at this charge in HSE06, in a search of many sites, shapes and spins in our DFT code, on an earlier build, in which this charge is stable for some Fermi levels. That leaves out states whose carrier spreads into the host's bands. Such a search misses a lower form in about 4% of cases. r²SCAN relaxed that start, and moved the light atom (H#1) by ±0.02 Å along three axes. The other force constants began as the perfect supercell's in r²SCAN, with guessed springs for new bonds. Those that a local mode needs were then calculated, by further moves along it, until at least 95% of it lay along calculated moves. That analysis is by our own code. To compare methods, the screened hybrid HSE06 and the GGAs PBEsol and RPBE were each set to relax the defect in that cell, and to move it there along the highest of those modes, up to three (only the highest of a degenerate set), allowing for a small change in their shape. All keep that one lattice. Each method's own would change its values. A stretch's anharmonic levels solve Schrödinger's equation on r²SCAN's curve along that mode alone. That leaves out its coupling to bends, rotation and the neighbours' own motion, which matters most for H between two atoms or in a strong hydrogen bond. There is no dispersion term, spin–orbit coupling, temperature or zero-point expansion of the lattice.", "lab_check": "For modes of H, r²SCAN passed a check against 43 measured lines, mostly stretches, in Si, Ge, III–V and II–VI compounds and oxides. Taking the anharmonic fundamental where one is given, it was 3.3% off on average and 12% at worst, and its changes between defects in one host were 15% off, with the right sign in all 61 that were over 3%. Ten of those stretches have only a harmonic value, which was 5% too high on average. With the same anharmonic shifts, HSE06 was about 4% off (mostly too high), PBEsol 6% (mostly too low) and RPBE 3%. Over both H and heavier atoms, 45 isotope shifts were 4.6% off. Most of the measured lines were read in abstracts, reviews and tables, and no mode in a gap of the host's bands was among them.", "known_error": "In 95 defects in oxides, nitrides and other crystals with wide gaps, a cell of about twice this size changed local modes by 0.5% on average and 2.6% at most, but for one that relaxed otherwise. A 2×2×2 k-mesh changed those of about 120 defects by 0.2% on average and 3% at most. Harder PAW files at 950 eV changed 115 defects' modes by 0.5% on average and 7% at most. Moving every atom changed three defects' by at most 0.2%. A mode near a band's edge can count as local in one cell and not in another, and one can be missed if it's weakly localised, above all in a gap, or if it lies mostly on a displaced neighbour. Under 1,000 cm⁻¹ HSE06's values, which come from its forces, are now and then rough. ", "definitions": "A local mode here lies outside the perfect crystal's phonon bands (over 1% above their top, or in a gap and 2.5% clear of them), and has at least 30% of its kinetic energy on the light atoms and their neighbours. The defect's other atoms may have modes of their own, which are given apart, and only where they were calculated and lie over 2% above the bands. The point group is that of the atoms within about 3 Å of the defect, to 0.05 Å. Modes that it makes degenerate are given as one, at their mean, since the cell's shape and its k-points can split them, and can lower the point group too. Wavenumbers are harmonic unless they're called anharmonic, and are for each element's commonest isotope. Whether a mode shows in infrared absorption or Raman scattering isn't calculated. A light atom's force constants and own wavenumbers are with every other atom held, along its three principal axes, and aren't lines of a spectrum. Its quartiles are those of the wavenumbers among which its kinetic energy along that axis is shared once all atoms move. Inside the host's bands these are rough, since they rest mostly on the perfect crystal's force constants, and are no sharp lines. A small v is a vacancy.", "structure_in_r²SCAN": {"shape": "One H lies between the sites, with 1 O at 0.99 Å. One Ga lies on a 6-fold site of Al, with 6 O at 1.86 to 2.27 Å. Those two atoms are 2.97 Å apart.", "point_group": "C1", "atoms_Å": {"H#1": "0.000 0.000 0.000", "O#2": "-0.086 0.630 0.764", "Ga#3": "-1.770 0.687 2.289", "O#4": "-0.948 -0.713 -1.254"}, "largest_force_left_eV/Å": 0.005}, "electrons_in_r²SCAN": {"net_spin_μB": 0, "least_gap_within_one_spin_at_the_k_point_eV": 7.35, "energies_of_other_net_spins_above_it_unrelaxed_eV": {"2 μB": 7.39}}, "top_of_the_host's_phonon_bands_in_r²SCAN": "877 cm⁻¹, from the force constants of a perfect cell of 190 sites. Those lack the long-range field of the longest longitudinal optical waves, which may lie higher, or in a gap. Without that field a gap among the optical bands can also close, and a mode in it then isn't listed.", "local_modes": [{"r²SCAN_wavenumber_cm⁻¹": 3191, "degeneracy": 1, "lies": "264% above the host's phonon bands", "motion": "It mainly stretches O#2–H#1.", "shares_of_its_kinetic_energy": {"H#1": 0.94, "O#2": 0.06}, "moves_for_a_longest_of_1": {"H#1": "0.14 -0.63 -0.76", "O#2": "0.00 0.04 0.05"}, "changes_of_bonds_with_those_moves": {"H#1–O#2": 1.06}, "direction_of_H#1's_move": "40° from the c axis", "isotopes_in_r²SCAN": [{"change": "D in place of H at H#1", "wavenumber_cm⁻¹": 2323, "shift_cm⁻¹": -868.5, "ratio_of_H's_to_D's": 1.374}, {"change": "¹⁸O in place of ¹⁶O at O#2", "wavenumber_cm⁻¹": 3181, "shift_cm⁻¹": -10.1}], "anharmonic_in_r²SCAN": {"fundamental_cm⁻¹": "not given, as the stretch pulls on the neighbours too hard for one coordinate to describe it, which makes its harmonic value rough too", "change_in_O#2–H#1_in_Å_and_energy_in_eV": ["-0.268 2.837", "-0.134 0.463", "0.000 0.000", "0.134 0.227", "0.268 0.655", "0.402 1.080", "0.536 1.441"]}, "by_method_cm⁻¹": {"r²SCAN": 3191, "HSE06": 3282, "PBEsol": 2902, "RPBE": 3079}, "methods'_range_as_%_of_their_mean": 12.2}, {"r²SCAN_wavenumber_cm⁻¹": 1271, "degeneracy": 1, "lies": "45% above the host's phonon bands", "motion": "H#1 moves across its bond to O#2: a bend, or wag.", "shares_of_its_kinetic_energy": {"H#1": 0.94}, "moves_for_a_longest_of_1": {"H#1": "-0.50 0.62 -0.60"}, "direction_of_H#1's_move": "53° from the c axis", "isotopes_in_r²SCAN": [{"change": "D in place of H at H#1", "wavenumber_cm⁻¹": 935, "shift_cm⁻¹": -336.3, "ratio_of_H's_to_D's": 1.36}], "by_method_cm⁻¹": {"r²SCAN": 1271, "HSE06": 1281, "PBEsol": 1269, "RPBE": 1252}, "methods'_range_as_%_of_their_mean": 2.3}, {"r²SCAN_wavenumber_cm⁻¹": 929, "degeneracy": 1, "lies": "6% above the host's phonon bands, but so near them that the longest longitudinal optical waves, which the cell lacks, may reach it", "motion": "H#1 moves across its bond to O#2: a bend, or wag.", "shares_of_its_kinetic_energy": {"H#1": 0.58, "O#2": 0.1}, "moves_for_a_longest_of_1": {"H#1": "-0.86 -0.46 0.24", "O#2": "0.07 0.07 -0.04"}, "direction_of_H#1's_move": "76° from the c axis", "isotopes_in_r²SCAN": [{"change": "D in place of H at H#1", "no_value": "It then mixes with other modes, or no longer counts as local."}, {"change": "¹⁸O in place of ¹⁶O at O#2", "wavenumber_cm⁻¹": 924, "shift_cm⁻¹": -4.8}], "by_method_cm⁻¹": {"r²SCAN": 929, "HSE06": 933, "PBEsol": 924, "RPBE": 910}, "methods'_range_as_%_of_their_mean": 2.5}], "light_atoms_in_r²SCAN": [{"atom": "H#1", "neighbours_Å": {"O#2": 0.994}, "nearest_N_O_or_F_that_it_faces": "O#4, at 1.73 Å from it and 2.57 Å from O#2, with an angle of 141° at the H", "principal_axes": [{"axis": "-0.14 0.63 0.76", "force_constant_eV/Å²": 35.6, "own_wavenumber_cm⁻¹": 3099, "quartiles_cm⁻¹": [3190, 3190, 3190]}, {"axis": "-0.50 0.62 -0.61", "force_constant_eV/Å²": 5.72, "own_wavenumber_cm⁻¹": 1242, "quartiles_cm⁻¹": [1270, 1270, 1270]}, {"axis": "0.85 0.47 -0.23", "force_constant_eV/Å²": 2.4, "own_wavenumber_cm⁻¹": 805, "quartiles_cm⁻¹": [650, 930, 930]}], "harmonic_zero_point_energy_saved_by_D_meV": 91}], "bonds_by_method_Å": {"H#1–O#2": {"r²SCAN": 0.994, "HSE06": 0.989, "PBEsol": 1.02, "RPBE": 1.003}, "H#1···O#4": {"r²SCAN": 1.726, "HSE06": 1.724, "PBEsol": 1.666, "RPBE": 1.712}}, "host_crystal": {"primitive_cell_Å": ["-4.7596 0.0000 0.0000", "2.3798 -4.1219 0.0000", "-2.3798 1.3740 4.3321"], "supercell_matrices": {"80 sites": [[-2, -2, 0], [-2, 0, 0], [0, 0, -2]]}}, "run_times": ["r²SCAN relaxation, force constants and local modes, in VASP, in the small cell (81 atoms): 1,538 s on 16 vCPUs (AMD EPYC).", "HSE06 relaxation and displacements, in VASP, in the small cell (81 atoms): 1,375 s on 16 vCPUs (AMD EPYC).", "PBEsol relaxation and displacements, in VASP, in the small cell (81 atoms): 334 s on 16 vCPUs (AMD EPYC).", "RPBE relaxation and displacements, in VASP, in the small cell (81 atoms): 233 s on 16 vCPUs (AMD EPYC).", "r²SCAN single point at another spin, in VASP, in the small cell (81 atoms): 176 s on 16 vCPUs (AMD EPYC)."]}